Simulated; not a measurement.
{"formula": "Y5Ir4Si14", "space_group": "P2_1/c", "property": "Bader charges", "method": {"name": "r²SCAN, with Bader's analysis of the density", "program": "our DFT code", "known_error": "In our tests on over 100 crystals, our DFT code's and VASP's mean charges of an element differed by 0.01 e in the median, and by about 0.3 e at most, in perchlorates, where our DFT code's match a calculation with all the electrons."}, "notes": ["Sites are numbered by element in the order of the structure's list, and are given only where an element's atoms differ by 0.05 e or more.", "A Bader charge is not an oxidation state: in a salt it's usually smaller, and in an alloy it also counts how the atoms share the space.", "Our own script averages the atoms' charges, and gives any maximum of the density on a bond between two like atoms of a non-metal or metalloid to those atoms.", "Electrons between the atoms, as in an electride, count as an atom's unless the density has a maximum there.", "The values leave out spin–orbit coupling."], "structure": {"cell": {"a": 12.699, "b": 8.013, "c": 7.932, "beta": 98.79}, "sites": [["Y", "2a", 0, 0, 0], ["Y", "4e", 0.369, 0.2503, 0.3408], ["Y", "4e", 0.3693, 0.7488, 0.8434], ["Ir", "4e", 0.0002, 0.6276, 0.8709], ["Ir", "4e", 0.2485, 0.5003, 0.5608], ["Si", "4e", -0.0011, 0.166, 0.3343], ["Si", "4e", 0.1817, 0.2169, 0.5494], ["Si", "4e", 0.182, 0.7165, 0.0404], ["Si", "4e", 0.1825, 0.0044, 0.7601], ["Si", "4e", 0.1823, 0.5041, 0.8291], ["Si", "4e", 0.4441, 0.4992, 0.6105], ["Si", "4e", 0.4442, 0.0002, 0.6132]], "relaxed_in": "r²SCAN", "starting_structure": "a guess, made by putting other elements into another crystal's structure, and relaxing or resizing it with learned potentials"}, "values": {"mean_charges_e": {"Y": 1.69, "Ir": -1.93, "Si": -0.05}, "charges_of_unlike_sites_e": {"Y1": 1.79, "Y2": 1.66, "Y3": 1.66, "Ir1": -1.89, "Ir2": -1.97, "Si1": 0.89, "Si2": 0.12, "Si3": 0.12, "Si4": 0.15, "Si5": 0.14, "Si6": -0.69, "Si7": -1.08}, "mean_basin_volumes_Å3": {"Y": 14.7, "Ir": 22.8, "Si": 16.7}}, "ground_state": {"method": "r²SCAN", "program": "our DFT code", "energy_above_hull_meV_per_atom": 0, "magnetic_order": "none"}, "run_times": {"this_property": ["Our DFT code, r²SCAN single point with Bader charges (46 atoms, 120 k-points): 2.1 min on 16 vCPUs (Intel Xeon)."]}}